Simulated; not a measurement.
{"formula": "Ti2AuGa3", "space_group": "Imm2", "property": "plasma frequency and Fermi velocity", "method": {"name": "r²SCAN", "program": "The DFT code and BoltzTraP2 26.3.1", "known_error": "In our tests on 28 metals, its plasma frequencies missed the measured ones by 13% in the median and were mostly too high, most of all in the magnets Fe and FeSn, at 1.7 and 2.6 times the measured."}, "notes": ["BoltzTraP2 interpolated the bands from 4480 irreducible k-points. The sums over the Fermi surface are at 300 K, without spin–orbit coupling. The plasma frequency is Drude's, unscreened. All electrons are taken to have one mean free path λ, which isn't calculated. Correlations that make electrons heavier are left out."], "structure": {"cell": {"a": 4.337, "b": 5.881, "c": 7.464}, "sites": [["Ti", "4d", 0, 0.2471, 0], ["Au", "2a", 0, 0, 0.335], ["Ga", "2a", 0, 0, 0.6702], ["Ga", "2b", 0, 0.5, 0.3319], ["Ga", "2b", 0, 0.5, 0.6653]], "relaxed_in": "r²SCAN", "starting_structure": "a guess, made by putting other elements into a known structure and scaling its cell"}, "values": {"plasma_frequency_eV": 1.9, "rms_fermi_velocity_1e5_m_per_s": 2.73, "resistivity_times_mean_free_path_1e-16_ohm_m2": 41.0, "lowest_plasma_frequency_eV": 1.61, "highest_plasma_frequency_eV": 2.26, "resistivity_times_mean_free_path_along_best_axis_1e-16_ohm_m2": 29.7, "resistivity_times_mean_free_path_along_worst_axis_1e-16_ohm_m2": 54.4}, "ground_state": {"method": "r²SCAN", "program": "dft", "energy_above_hull_meV_per_atom": 56, "magnetic_order": "none"}, "notes_on_the_results": {"notes": ["The plasma frequency is 2.26 eV along b, 1.78 along c and 1.61 along a, with a root mean square of 1.90. On their own k-mesh, these sums have 0.29 states per eV and atom at the Fermi level.", "The resistivity times λ is 29.7 × 10⁻¹⁶ Ω m² along b, 47.4 along c and 54.4 along a, with a harmonic mean of 41.0.", "The remaining notes are on the crystal's structure and ground state.", "The crystal's relaxation began in space group Cm with 6 atoms in the primitive cell, and ended within 0.03 Å of the higher symmetry of space group Imm2."]}, "run_times": {"this_property": ["r²SCAN single point with band energies (6 atoms, 480 k-points, bands at 216 k-points): 24 s on 4 vCPUs (AMD EPYC).", "r²SCAN single point with band energies, 7 runs (6 atoms, 480 k-points): from 12 s (bands at 320 k-points) to 35 s (bands at 2,240 k-points) on 16 vCPUs (AMD EPYC), summing to 2.4 min.", "BoltzTraP2, band interpolation and Boltzmann transport, 3 runs (6 atoms, 4 bands): from 4 s (216 irreducible k-points) to 15 s (1,614 irreducible k-points) on 4 vCPUs (AMD EPYC), summing to 24 s.", "BoltzTraP2, band interpolation and Boltzmann transport (6 atoms, 4 bands, 4,480 irreducible k-points): 54 s on 32 vCPUs (AMD EPYC).", "Together these used 70 vCPU-minutes."]}}